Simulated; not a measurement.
{"series": "Adsorption of the monoaminosilanes on Si(110), with one H on each top Si atom", "what_changes": "the amino group", "about": "These values are gathered from the members' own records, and the series may have further members that aren't given here. A pair of members is compared in the methods that have both. The methods disagree on it if two put it in opposite orders, each by more than any stated margin, and it's otherwise too close to tell if one is within that margin. Signs are counted likewise. A percentage is null where the mean size is within the margin. Agreement between methods doesn't show that they're right.", "quantities": [{"quantity": "adsorption energy, in eV", "methods_and_checks": ["Plane-wave PAW DFT, with one adsorbate in a periodic slab's cell. A learned potential proposed the poses, r²SCAN+rVV10 relaxed the best, and the other functionals took its lowest structure, which they relaxed again on metals and left as it was elsewhere, so another form may be lower in them. Each value is for the lowest structure found in which the adsorbate stays whole, counted from the clean slab and the free adsorbate, and is negative for binding. A member that reacted in every start, or in effect in its lowest structure, is missing. Reactions weren't searched for and no barrier was calculated, so a member with no remark on a lower product may be only metastable too. Members can also differ in their cell, as each one's coverage shows, and unlike surfaces in their slab's thickness and in how fully they're ended."], "members": [{"member": "SiH3(NMe2)", "note": "0.8 per nm²; no bond to the surface; its class is unchecked against measurements", "r²SCAN+rVV10": -0.35, "rev-vdW-DF2": -0.36, "RPBE-D3": -0.35, "HSE06-D3": -0.43, "ωB97M-V": -0.44}, {"member": "SiH3(NiPr2)", "note": "0.8 per nm²; no bond to the surface; its class is unchecked against measurements", "r²SCAN+rVV10": -0.44, "rev-vdW-DF2": -0.43, "RPBE-D3": -0.41, "HSE06-D3": -0.55, "ωB97M-V": -0.56}, {"member": "SiH3(NSi2H6)", "note": "0.8 per nm²; no bond to the surface; its class is unchecked against measurements", "r²SCAN+rVV10": -0.36, "rev-vdW-DF2": -0.39, "RPBE-D3": -0.38, "HSE06-D3": -0.55, "ωB97M-V": -0.48}], "agreement": {"margin": 0.05, "all methods": {"on_each_member's_sign": {"agree": 3, "disagree": 0}, "on_each_pair's_order": {"agree": 1, "disagree": 0, "too_close_to_tell": 2}}, "rev-vdW-DF2 against r²SCAN+rVV10": {"on_each_member's_sign": {"agree": 3, "disagree": 0}, "on_each_pair's_order": {"agree": 1, "disagree": 0, "too_close_to_tell": 2}, "mean_difference": -0.01, "mean_absolute_difference_as_percent_of_the_mean_size": 4.3, "mean_absolute_difference_in_changes_between_members_as_percent_of_their_mean_size": 44.4}, "RPBE-D3 against r²SCAN+rVV10": {"on_each_member's_sign": {"agree": 3, "disagree": 0}, "on_each_pair's_order": {"agree": 1, "disagree": 0, "too_close_to_tell": 2}, "mean_difference": 0.00333, "mean_absolute_difference_as_percent_of_the_mean_size": 4.3, "mean_absolute_difference_in_changes_between_members_as_percent_of_their_mean_size": 55.6}, "HSE06-D3 against r²SCAN+rVV10": {"on_each_member's_sign": {"agree": 3, "disagree": 0}, "on_each_pair's_order": {"agree": 1, "disagree": 0, "too_close_to_tell": 2}, "mean_difference": -0.127, "mean_absolute_difference_as_percent_of_the_mean_size": 33.0, "mean_absolute_difference_in_changes_between_members_as_percent_of_their_mean_size": 122.2}, "ωB97M-V against r²SCAN+rVV10": {"on_each_member's_sign": {"agree": 3, "disagree": 0}, "on_each_pair's_order": {"agree": 2, "disagree": 0, "too_close_to_tell": 1}, "mean_difference": -0.11, "mean_absolute_difference_as_percent_of_the_mean_size": 28.7, "mean_absolute_difference_in_changes_between_members_as_percent_of_their_mean_size": 33.3}}}]}